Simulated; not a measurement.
{"formula": "Y8PtIn3", "space_group": "P6_3mc", "property": "magnetic ground state among collinear orders", "method": {"name": "r²SCAN", "program": "dft", "known_error": "On metals with no moment on V to Ni or in an f shell in our tests, it told rightly whether a magnet has a net moment or is an antiferromagnet in 4 of 7, gave moments to 7 of 18 that have no magnetic order, and made weak magnets' moments several times too large. Its competing phases and elements may have used any of our builds. Put on one zero, their energies agreed within 0.13 meV per atom in nine of ten, but about one magnetic run in fifty ended in another state."}, "notes": ["The moments are spins alone, and a site's is that within a sphere whose radius is about 0.4 of its atom's shortest bond.", "A label such as Y1 counts that element's sites, in the structure's order.", "The values with spin–orbit coupling rest on a further run, with no atom moved and the spins started along c. All the others leave it out."], "caution": "Some of these results are doubtful; see the notes after them.", "values": {"magnetic_order": "antiferromagnetic", "kind_of_order_is_decided_in_this_method": false, "net_moment_μB_per_formula_unit": 0.0, "site_moments_μB": {"Y1": [0.2, -0.2]}, "with_spin_orbit": {"sizes_of_spin_moments_μB": {"Y": {"from": 0.0, "to": 0.15}}}, "without_it_on_the_same_k_points": {"sizes_of_spin_moments_μB": {"Y": {"from": 0.0, "to": 0.16}}}, "list_of_orders": [{"order": "the ground state's order (spins opposed in 2/3 of the Y1–Y1 pairs at 10.49 Å)", "energy_meV_per_magnetic_atom": -0.8}, {"order": "parallel spins", "energy_meV_per_magnetic_atom": 0}, {"order": "no moments", "energy_meV_per_magnetic_atom": 10.0}]}, "structure": {"cell": {"a": 10.49, "c": 7.052}, "sites": [["Y", "2a", 0, 0, 0], ["Y", "2b", "1/3", "2/3", 0.1052], ["Y", "6c", 0.1741, 0.8259, 0.7722], ["Y", "6c", 0.4677, 0.5323, 0.4816], ["Pt", "2b", "1/3", "2/3", 0.7107], ["In", "6c", 0.1641, 0.8359, 0.2367]], "relaxed_in": "r²SCAN", "starting_structure": "a guess, made by putting other elements into another crystal's structure, and relaxing or resizing it with learned potentials"}, "ground_state": {"method": "r²SCAN", "program": "dft", "energy_above_hull_meV_per_atom": 0}, "notes_on_the_results": {"notes": ["By their coarse meshes of k-points, the list's energies can be several meV off.", "The magnetic order is undecided, since the lowest states are too close to rank with confidence. One of them has a net moment of 0.5 μB per formula unit, and the values are for another. Spins are parallel out to 7.05 Å, and opposed in 2/3 of the Y1–Y1 pairs at 10.49 Å and in none at 10.58 Å. The spins form alternating (100) layers, 9.1 Å apart. DFT often gives a metal weak moments that the real one lacks, so this one's may not be real.", "This is the lowest state found from seven collinear starts. The list's distances and energies, per magnetic atom, are from rougher runs with fewer k-points, on the structure relaxed from parallel spins. With the full k-points, and relaxed only where that promised a gain, this state lies 3.7 meV per magnetic atom below parallel spins. Relaxing this order promised next to no gain, so its structure is the one to which the parallel start relaxed. The atoms that count as magnetic here are 1/8 of the Y."]}}